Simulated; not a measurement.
{"material": "P-31m CaSb₂O₆(10-11) on R-3m TlErS₂(0001)", "family": "junctions of semiconductors and insulators", "design": {"substrate": "TlErS2", "film": "CaSb2O6", "fit": 1}, "method": "One abrupt interface between two stoichiometric slabs in vacuum, at 0 K, with the film strained to the substrate. Indices are on the axes of each space group's standard setting. Each crystal was relaxed beforehand in r²SCAN+rVV10 in VASP. The learned potential PET-MAD ranked its faces and endings, and with D3 chose the arrangement, and but for magnetic metals and some other magnets set the film's thinning and inner displacements and each slab's far face, which DFT holds as they are. r²SCAN+rVV10 in our DFT code (PAW, 480 eV, dipole correction) relaxed up to 6 Å on each side of the interface, and the same atoms of each slab alone, for up to three pairs of endings. The values are those of the pair with the highest work of separation less the cost of its two cuts, which is the potential's less what the bare slabs gain in DFT. Band edges are those of the unstrained bulk crystals in HSE06, plus any spin–orbit shift from r²SCAN in VASP, lined up by the atoms' potentials in each slab's middle, and followed to the interface along any field there.", "check_against_measurements": {"summary": "The valence offsets were compared with published measurements on 103 pairs, whatever face was measured, and the conduction offsets on 40, many of them derived from measured gaps. They were 0.91 and 0.93 eV off (root mean square). Half of the valence offsets were within 0.38 eV, but 19 missed by over 1 eV, and the worst by 3.9 eV. Sorted afterwards, those with a face that is said to be made neutral by a partly filled plane, or with a warning of a field, did no better than predicting no change, and those with a gap of over 6 eV were about 1.2 eV off. The work and the dipole are unchecked. About a fifth of the library was added after this comparison: most of its magnets, ordered alloys and semimetals, every crystal of over 24 atoms, and those with Pr, Nd or a noble gas.", "properties": {"valence offset": {"bar": "missed, with a mean error in a change of 0.92 eV, against a bar of 0.35 and 1.76 for predicting no change", "least_change_taken_as_resolved": "0.95 eV"}, "conduction offset": {"bar": "missed, with a mean error in a change of 0.70 eV, against a bar of 0.35 and 1.42 for predicting no change", "least_change_taken_as_resolved": "0.95 eV"}}}, "known_limit": "Where our DFT code holds a lanthanide's 4f shell in the core, it uses pslibrary's PAW files with an added f projector. That projector was set by agreement with VASP, so a repeat in VASP isn't wholly independent.", "warnings": ["The 4f electrons of Er are held in the core, as for a trivalent atom, by pslibrary's PAW files with an added f projector that was set by agreement with VASP.", "Nothing tests how far the two crystals would react in time, or whether this interface could be grown. Other faces, endings or oxygen contents can give very different values."], "caution": "Some of these results are doubtful; see the notes after them.", "substrate": {"formula": "TlErS2", "space_group": "R-3m", "lattice_lengths_A": [3.945, 3.945, 22.409], "face": "(0001)", "cells_in_the_ending": 2, "outer_planes_before_relaxing": "Tl, S₂ at 2.3 Å", "on_the_relaxed_bare_face": "each element's outermost atom lies at a depth of 0.0 Å for Tl, 1.8 Å for S and 3.3 Å for Er", "hse06_gap_eV": 1.81, "r2scan_rvv10_gap_without_spin_orbit_coupling_eV": 1.59, "spin_orbit_coupling_included": true, "bare_ionisation_energy_eV": 4.16, "bare_electron_affinity_eV": 2.35}, "film": {"formula": "CaSb2O6", "space_group": "P-31m", "lattice_lengths_A": [5.253, 5.253, 4.989], "face": "(10-11)", "cells_in_the_ending": 1, "outer_planes_before_relaxing": "O₂, SbO at 0.8 Å, CaO at 1.3 Å, Sb at 1.7 Å", "on_the_relaxed_bare_face": "each element's outermost atom lies at a depth of 0.0 Å for O, 0.7 Å for Sb and 1.1 Å for Ca", "note": "The lattice lengths are the unstrained crystal's, and the bare levels the strained film's.", "hse06_gap_eV": 4.8, "r2scan_rvv10_gap_without_spin_orbit_coupling_eV": 3.64, "spin_orbit_coupling_included": true, "bare_ionisation_energy_eV": 8.89, "bare_electron_affinity_eV": 4.08}, "fit": "3 cells of CaSb₂O₆(10-11) on 8 of TlErS₂(0001), with [01-1-1] along [1-540], in 107.8 Å² and 258 atoms; the film is strained by +1.2% and +0.1% in the plane and −0.4% along its normal", "values": {"valence_offset_eV": -4.59, "conduction_offset_eV": -1.6, "work_of_separation_J_per_m2": 0.28, "shortest_distance_across_A": 2.8, "interface_dipole_eV": 0.14, "alignment": "staggered (type II), with the lower conduction edge in CaSb₂O₆ and the higher valence edge in TlErS₂"}, "standard_errors": {"valence_offset_eV": 0.2, "conduction_offset_eV": 0.2, "interface_dipole_eV": 0.2}, "definitions": {"valence_offset_eV": "The film's valence edge less the substrate's.", "conduction_offset_eV": "The film's conduction edge less the substrate's.", "work_of_separation_J_per_m2": "The energy to part the interface into two relaxed slabs, with the film still strained.", "shortest_distance_across_A": "The shortest distance between an atom of the substrate and one of the film.", "interface_dipole_eV": "How far joining raises the film's levels against the substrate's, from where a common vacuum level puts them.", "standard_errors": "Rough allowances for tied endings, a field in a slab, charge in r²SCAN's bands or a semimetal's gap on the k-mesh. They aren't statistical, and leave out the method's own error."}, "search": ["the learned potential PET-MAD, with D3's dispersion, relaxed 32 placings, and has a work of separation of 0.36 J/m² for this one", "TlErS₂(0001) is made neutral by a partly filled outer plane, and ends, before relaxing and in 2 cells of its face, in Tl, S₂ at 2.3 Å", "CaSb₂O₆ ends, before relaxing and in one cell of its face, in O₂, SbO at 0.8 Å, CaO at 1.3 Å, Sb at 1.7 Å", "the potential has no spin, and was given Y in place of Er"], "other_endings": [], "bonding": "shortest distance across 2.80 Å (O–Tl, the film's atom first); contacts within 1.17 times their covalent radii and 0.7 Å of both atoms' shortest: Ca–Tl 2.8 per nm² at 3.29–3.66 Å", "structure": {"cell_A": [[-9.863, 3.417, 0.0], [-1.973, -10.25, 0.0], [0.0, 0.0, 56.0]], "symbols": "Tl S S Er Er S S Tl Tl S S Er Er S S Tl Tl S S Er Er S S Tl Tl S S Er Er S S Tl Tl S S Er Er S S Tl Tl S S Er Er S S Tl Tl S S Er Er S S Tl Tl S S Er Er S S Tl Tl S S Er Er S S Tl Tl S S Er Er S S Tl Tl S S Er Er S S Tl Tl S S Er Er S S Tl O O Sb O Ca O Sb O O O O Sb O Ca O Sb O O O O Sb O Ca O Sb O O O O Sb O Ca O Sb O O O O Sb O Ca O Sb O O O O Sb O Ca O Sb O O O O Sb O Ca O Sb O O O O Sb O Ca O Sb O O O O Sb O Ca O Sb O O O O Sb O Ca O Sb O O O O Sb O Ca O Sb O O O O Sb O Ca O Sb O O O O Sb O Ca O Sb O O O O Sb O Ca O Sb O O O O Sb O Ca O Sb O O O O Sb O Ca O Sb O O O O Sb O Ca O Sb O O O O Sb O Ca O Sb O O", "substrate_atoms": 96, "positions_from_the_learned_potential_A": [[-7.98, -6.88, 6.64], [-7.87, 2.3, 8.57], [-5.95, -7.99, 8.5], [-5.91, -5.68, 10.01], [-5.93, 1.13, 10.08], [-7.86, -6.81, 11.57], [-3.98, -6.85, 11.55], [-5.92, -7.97, 13.81], [-7.89, 2.28, 13.81], [-5.92, 1.14, 16.06], [-5.92, -5.69, 16.06], [-3.95, -6.83, 17.54], [-7.89, -6.83, 17.54], [-5.92, -7.97, 19.02], [-7.89, 2.28, 19.02], [-5.92, -5.69, 21.28], [-5.92, 1.14, 21.28], [-7.93, -6.84, 23.38], [-3.9, -6.81, 23.43], [-7.92, 2.26, 24.98], [-5.9, -7.97, 24.91], [-5.95, -5.71, 26.38], [-5.91, 1.16, 26.38], [-7.76, -6.79, 28.3], [-4.04, -0.05, 6.64], [-5.89, -1.12, 8.57], [-2.01, -1.16, 8.5], [-3.93, -9.1, 10.01], [-3.96, -2.28, 10.08], [-3.92, 0.02, 11.57], [-0.03, -0.01, 11.55], [-1.97, -1.14, 13.81], [-5.92, -1.14, 13.81], [-3.95, -2.28, 16.06], [-3.95, -9.11, 16.06], [-1.97, -10.25, 17.54], [-3.95, 0.0, 17.54], [-1.97, -1.14, 19.02], [-5.92, -1.14, 19.02], [-3.95, -9.11, 21.28], [-3.95, -2.28, 21.28], [-3.96, -0.02, 23.38], [-11.82, -6.8, 23.44], [-5.92, -1.15, 24.97], [-1.96, -1.13, 24.98], [-4.0, -9.11, 26.44], [-3.94, -2.26, 26.45], [-4.13, 0.01, 28.5], [-9.96, -3.47, 6.64], [-1.95, -7.95, 8.57], [-7.93, -4.57, 8.5], [-7.88, -2.27, 10.01], [-9.88, -5.7, 10.08], [-9.83, -3.39, 11.57], [-5.95, -3.43, 11.55], [-7.89, -4.56, 13.81], [-1.97, -7.97, 13.81], [-9.86, -5.69, 16.06], [-7.89, -2.28, 16.06], [-5.92, -3.42, 17.54], [-9.86, -3.42, 17.54], [-7.89, -4.56, 19.02], [-1.97, -7.97, 19.02], [-7.89, -2.28, 21.28], [-9.86, -5.69, 21.28], [-9.91, -3.42, 23.42], [-5.88, -3.41, 23.4], [-2.01, -7.98, 25.04], [-7.87, -4.54, 24.89], [-7.9, -2.3, 26.4], [-9.81, -5.67, 26.49], [-9.73, -3.46, 28.33], [-2.07, -3.47, 6.64], [-3.92, -4.54, 8.57], [-9.9, -1.16, 8.5], [-9.85, 1.15, 10.01], [-1.99, -5.7, 10.08], [-1.94, -3.39, 11.57], [-7.92, -0.01, 11.55], [-9.86, -1.14, 13.81], [-3.95, -4.56, 13.81], [-1.97, -5.69, 16.06], [-9.86, 1.14, 16.06], [-7.89, 0.0, 17.54], [-1.97, -3.42, 17.54], [-9.86, -1.14, 19.02], [-3.95, -4.56, 19.02], [-9.86, 1.14, 21.28], [-1.97, -5.69, 21.28], [-1.99, -3.43, 23.42], [-7.88, 0.01, 23.4], [-3.95, -4.55, 25.01], [-9.85, -1.12, 24.95], [-9.87, 1.14, 26.45], [-1.93, -5.67, 26.54], [-1.9, -3.42, 28.53], [-4.88, -1.14, 49.36], [-6.64, -6.25, 49.2], [-3.2, -1.89, 48.63], [-4.23, -3.65, 48.6], [-6.63, -4.14, 48.23], [-4.42, 1.41, 47.99], [-5.52, -0.28, 47.72], [-6.76, -1.8, 47.31], [-3.9, -1.21, 46.93], [-6.28, -4.88, 46.06], [-6.08, 0.24, 45.86], [-7.28, -1.31, 45.45], [-8.3, -3.0, 45.16], [-3.47, -2.14, 44.84], [-5.85, -2.39, 44.58], [-6.86, -4.1, 44.32], [-3.5, 0.07, 43.94], [-7.87, -0.52, 43.7], [-5.67, 1.54, 42.71], [-7.41, -3.61, 42.46], [-4.05, 0.56, 42.09], [-5.06, -1.14, 41.82], [-7.46, -1.41, 41.53], [-7.22, -6.22, 41.23], [-3.63, -2.23, 40.97], [-4.87, -3.76, 40.59], [-4.64, 1.34, 40.35], [-7.04, -2.29, 39.36], [-4.18, -1.75, 39.11], [-5.42, -3.27, 38.74], [-6.43, -4.97, 38.48], [-4.22, 0.46, 38.18], [-6.61, 0.2, 37.88], [-7.63, -1.5, 37.62], [-8.87, -3.03, 37.24], [-6.01, -2.49, 37.0], [-3.81, -0.42, 36.01], [-8.18, -1.02, 35.76], [-9.41, -2.54, 35.4], [-5.83, 1.46, 35.1], [-5.58, -3.36, 34.88], [-7.98, -3.63, 34.52], [-4.39, 0.37, 34.27], [-5.57, -1.19, 33.82], [-7.36, -6.3, 33.66], [-5.13, -4.3, 32.74], [-4.89, 0.86, 32.38], [-6.13, -0.67, 31.98], [-7.21, -2.35, 31.69], [-6.96, -7.06, 31.57], [-4.78, -1.84, 31.07], [-5.81, -3.6, 31.04], [-7.01, -4.92, 30.45], [-6.74, 0.19, 30.3], [-9.49, -6.84, 49.36], [-9.27, -1.69, 49.2], [-7.8, -7.59, 48.63], [-6.86, 0.9, 48.6], [-9.26, 0.42, 48.23], [-9.03, -4.29, 47.99], [-10.12, -5.97, 47.72], [-9.39, 2.75, 47.31], [-8.51, -6.91, 46.93], [-8.91, -0.32, 46.06], [-10.69, -5.46, 45.86], [-0.05, -0.17, 45.45], [-1.07, -1.87, 45.16], [-8.07, -7.84, 44.84], [-8.48, 2.16, 44.58], [-9.49, 0.46, 44.32], [-8.1, -5.62, 43.94], [-2.61, -9.64, 43.7], [-10.27, -4.15, 42.71], [-10.04, 0.94, 42.46], [-8.65, -5.13, 42.09], [-9.67, -6.84, 41.82], [-0.22, -0.27, 41.53], [-9.85, -1.67, 41.23], [-8.23, -7.93, 40.97], [-7.5, 0.8, 40.59], [-9.24, -4.35, 40.35], [-9.67, 2.27, 39.36], [-8.78, -7.44, 39.11], [-8.05, 1.29, 38.74], [-9.06, -0.42, 38.48], [-8.83, -5.23, 38.18], [-11.22, -5.5, 37.88], [-0.4, -0.37, 37.62], [-1.64, -1.89, 37.24], [-8.64, 2.07, 37.0], [-8.41, -6.11, 36.01], [-0.94, 0.12, 35.76], [-2.18, -1.4, 35.4], [-10.43, -4.24, 35.1], [-8.21, 1.19, 34.87], [-0.75, -2.49, 34.51], [-9.0, -5.33, 34.27], [-10.18, -6.89, 33.82], [-9.99, -1.75, 33.65], [-7.76, 0.27, 32.73], [-9.49, -4.84, 32.38], [-10.73, -6.37, 31.97], [-9.84, 2.2, 31.66], [-9.59, -2.51, 31.55], [-9.38, -7.54, 31.08], [-8.43, 0.95, 31.02], [-9.6, -0.4, 30.44], [-11.35, -5.51, 30.3], [-2.25, -5.7, 49.36], [-2.03, -0.55, 49.2], [-10.43, -3.03, 48.63], [-1.6, -8.21, 48.6], [-4.0, -8.69, 48.23], [-1.79, -3.15, 47.99], [-2.89, -4.83, 47.72], [-4.13, -6.36, 47.31], [-1.27, -5.77, 46.93], [-3.65, -9.43, 46.06], [-3.45, -4.32, 45.86], [-4.65, -5.86, 45.45], [-5.67, -7.56, 45.16], [-10.7, -3.28, 44.84], [-3.22, -6.95, 44.58], [-4.23, -8.65, 44.32], [-0.87, -4.48, 43.94], [-5.24, -5.08, 43.7], [-3.04, -3.01, 42.71], [-4.78, -8.17, 42.46], [-1.42, -4.0, 42.09], [-2.43, -5.7, 41.82], [-4.83, -5.96, 41.53], [-2.61, -0.53, 41.23], [-10.86, -3.37, 40.97], [-2.24, -8.31, 40.59], [-2.01, -3.22, 40.35], [-4.41, -6.84, 39.36], [-1.54, -6.3, 39.11], [-2.79, -7.82, 38.74], [-3.8, -9.53, 38.48], [-1.59, -4.1, 38.18], [-3.98, -4.36, 37.88], [-5.0, -6.06, 37.62], [-6.24, -7.58, 37.24], [-3.38, -7.04, 37.0], [-1.18, -4.98, 36.01], [-5.55, -5.58, 35.76], [-6.78, -7.1, 35.4], [-3.2, -3.1, 35.1], [-2.95, -7.92, 34.88], [-5.35, -8.18, 34.52], [-1.76, -4.19, 34.26], [-2.95, -5.75, 33.82], [-2.76, -0.61, 33.66], [-2.49, -8.84, 32.74], [-2.27, -3.71, 32.38], [-3.5, -5.23, 31.97], [-4.59, -6.92, 31.68], [-2.34, -1.38, 31.58], [-2.16, -6.39, 31.06], [-3.17, -8.16, 31.03], [-2.37, 0.73, 30.48], [-4.14, -4.38, 30.31]], "relaxed_positions_A": [[-7.98, -6.88, 6.64], [-7.87, 2.3, 8.57], [-5.95, -7.99, 8.5], [-5.91, -5.68, 10.01], [-5.93, 1.13, 10.08], [-7.86, -6.81, 11.57], [-3.98, -6.85, 11.55], [-5.92, -7.97, 13.81], [-7.89, 2.28, 13.81], [-5.92, 1.14, 16.06], [-5.92, -5.69, 16.06], [-3.95, -6.83, 17.54], [-7.89, -6.83, 17.54], [-5.92, -7.97, 19.02], [-7.89, 2.28, 19.02], [-5.92, -5.69, 21.28], [-5.92, 1.14, 21.28], [-7.92, -6.84, 23.51], [-3.9, -6.82, 23.55], [-7.92, 2.26, 25.01], [-5.9, -7.97, 24.97], [-5.94, -5.7, 26.44], [-5.92, 1.15, 26.44], [-7.78, -6.79, 28.27], [-4.04, -0.05, 6.64], [-5.89, -1.12, 8.57], [-2.01, -1.16, 8.5], [-3.93, -9.1, 10.01], [-3.96, -2.28, 10.08], [-3.92, 0.02, 11.57], [-0.03, -0.01, 11.55], [-1.97, -1.14, 13.81], [-5.92, -1.14, 13.81], [-3.95, -2.28, 16.06], [-3.95, -9.11, 16.06], [-1.97, -10.25, 17.54], [-3.95, 0.0, 17.54], [-1.97, -1.14, 19.02], [-5.92, -1.14, 19.02], [-3.95, -9.11, 21.28], [-3.95, -2.28, 21.28], [-3.95, -0.02, 23.51], [-11.83, -6.8, 23.56], [-5.92, -1.15, 25.0], [-1.96, -1.12, 25.03], [-3.99, -9.11, 26.49], [-3.95, -2.27, 26.49], [-4.07, 0.01, 28.4], [-9.96, -3.47, 6.64], [-1.95, -7.95, 8.57], [-7.93, -4.57, 8.5], [-7.88, -2.27, 10.01], [-9.88, -5.7, 10.08], [-9.83, -3.39, 11.57], [-5.95, -3.43, 11.55], [-7.89, -4.56, 13.81], [-1.97, -7.97, 13.81], [-9.86, -5.69, 16.06], [-7.89, -2.28, 16.06], [-5.92, -3.42, 17.54], [-9.86, -3.42, 17.54], [-7.89, -4.56, 19.02], [-1.97, -7.97, 19.02], [-7.89, -2.28, 21.28], [-9.86, -5.69, 21.28], [-9.91, -3.43, 23.55], [-5.88, -3.42, 23.52], [-2.01, -7.98, 25.08], [-7.87, -4.55, 24.96], [-7.88, -2.3, 26.45], [-9.81, -5.68, 26.54], [-9.71, -3.42, 28.3], [-2.07, -3.47, 6.64], [-3.92, -4.54, 8.57], [-9.9, -1.16, 8.5], [-9.85, 1.15, 10.01], [-1.99, -5.7, 10.08], [-1.94, -3.39, 11.57], [-7.92, -0.01, 11.55], [-9.86, -1.14, 13.81], [-3.95, -4.56, 13.81], [-1.97, -5.69, 16.06], [-9.86, 1.14, 16.06], [-7.89, 0.0, 17.54], [-1.97, -3.42, 17.54], [-9.86, -1.14, 19.02], [-3.95, -4.56, 19.02], [-9.86, 1.14, 21.28], [-1.97, -5.69, 21.28], [-1.99, -3.43, 23.55], [-7.89, 0.01, 23.53], [-3.95, -4.55, 25.04], [-9.85, -1.12, 25.01], [-9.87, 1.14, 26.49], [-1.93, -5.67, 26.58], [-1.9, -3.39, 28.44], [-4.88, -1.15, 49.32], [-6.63, -6.26, 49.16], [-3.19, -1.9, 48.59], [-4.22, -3.66, 48.56], [-6.63, -4.15, 48.19], [-4.42, 1.39, 47.95], [-5.51, -0.29, 47.68], [-6.75, -1.81, 47.27], [-3.9, -1.22, 46.89], [-6.27, -4.89, 46.02], [-6.08, 0.23, 45.82], [-7.27, -1.32, 45.41], [-8.3, -3.02, 45.13], [-3.46, -2.16, 44.8], [-5.84, -2.4, 44.54], [-6.86, -4.11, 44.28], [-3.5, 0.06, 43.9], [-7.86, -0.54, 43.66], [-5.66, 1.53, 42.67], [-7.4, -3.62, 42.42], [-4.04, 0.55, 42.05], [-5.06, -1.15, 41.78], [-7.45, -1.42, 41.49], [-7.21, -6.23, 41.19], [-3.62, -2.24, 40.93], [-4.87, -3.77, 40.55], [-4.63, 1.33, 40.31], [-7.04, -2.3, 39.32], [-4.17, -1.76, 39.07], [-5.41, -3.28, 38.7], [-6.43, -4.98, 38.44], [-4.22, 0.45, 38.14], [-6.61, 0.19, 37.84], [-7.63, -1.52, 37.58], [-8.87, -3.04, 37.2], [-6.0, -2.5, 36.96], [-3.8, -0.43, 35.97], [-8.17, -1.03, 35.73], [-9.41, -2.55, 35.35], [-5.82, 1.44, 35.09], [-5.58, -3.36, 34.82], [-7.97, -3.64, 34.5], [-4.38, 0.36, 34.23], [-5.58, -1.18, 33.81], [-7.36, -6.32, 33.62], [-5.13, -4.28, 32.73], [-4.89, 0.85, 32.37], [-6.14, -0.67, 31.96], [-7.22, -2.35, 31.7], [-6.97, -7.08, 31.47], [-4.79, -1.84, 31.07], [-5.82, -3.6, 31.02], [-7.0, -4.92, 30.46], [-6.74, 0.21, 30.31], [-9.48, -6.85, 49.32], [-9.26, -1.7, 49.16], [-7.8, -7.6, 48.59], [-6.85, 0.89, 48.56], [-9.26, 0.41, 48.19], [-9.02, -4.3, 47.95], [-10.12, -5.98, 47.68], [-9.38, 2.74, 47.27], [-8.5, -6.92, 46.89], [-8.9, -0.33, 46.02], [-10.68, -5.47, 45.82], [-0.04, -0.18, 45.41], [-1.06, -1.88, 45.13], [-8.07, -7.85, 44.8], [-8.47, 2.15, 44.54], [-9.49, 0.45, 44.28], [-8.1, -5.63, 43.9], [-2.6, -9.65, 43.66], [-10.27, -4.16, 42.67], [-10.03, 0.93, 42.42], [-8.65, -5.14, 42.05], [-9.66, -6.85, 41.78], [-0.22, -0.28, 41.49], [-9.84, -1.68, 41.19], [-8.23, -7.94, 40.93], [-7.5, 0.79, 40.55], [-9.24, -4.36, 40.31], [-9.67, 2.26, 39.32], [-8.77, -7.45, 39.07], [-8.04, 1.28, 38.7], [-9.06, -0.43, 38.44], [-8.82, -5.25, 38.14], [-11.21, -5.51, 37.84], [-0.39, -0.38, 37.58], [-1.64, -1.9, 37.2], [-8.63, 2.06, 36.96], [-8.41, -6.13, 35.97], [-0.94, 0.11, 35.73], [-2.18, -1.41, 35.35], [-10.42, -4.25, 35.09], [-8.2, 1.19, 34.82], [-0.74, -2.5, 34.5], [-8.99, -5.34, 34.23], [-10.19, -6.88, 33.81], [-9.99, -1.76, 33.62], [-7.76, 0.27, 32.72], [-9.5, -4.85, 32.37], [-10.74, -6.37, 31.96], [-9.85, 2.19, 31.68], [-9.6, -2.52, 31.46], [-9.4, -7.53, 31.08], [-8.44, 0.95, 31.01], [-9.6, -0.4, 30.46], [-11.36, -5.5, 30.31], [-2.25, -5.71, 49.32], [-2.03, -0.56, 49.16], [-10.43, -3.04, 48.59], [-1.59, -8.22, 48.56], [-4.0, -8.7, 48.19], [-1.79, -3.16, 47.95], [-2.88, -4.84, 47.68], [-4.12, -6.37, 47.27], [-1.27, -5.78, 46.89], [-3.64, -9.45, 46.02], [-3.45, -4.33, 45.82], [-4.64, -5.87, 45.41], [-5.67, -7.57, 45.13], [-10.7, -3.29, 44.8], [-3.21, -6.96, 44.54], [-4.23, -8.66, 44.28], [-0.87, -4.49, 43.9], [-5.23, -5.09, 43.66], [-3.03, -3.02, 42.67], [-4.77, -8.18, 42.42], [-1.41, -4.01, 42.05], [-2.43, -5.71, 41.78], [-4.82, -5.97, 41.49], [-2.61, -0.54, 41.19], [-10.86, -3.38, 40.93], [-2.24, -8.32, 40.55], [-2.0, -3.23, 40.31], [-4.41, -6.85, 39.32], [-1.54, -6.31, 39.07], [-2.78, -7.83, 38.7], [-3.8, -9.54, 38.44], [-1.59, -4.11, 38.14], [-3.98, -4.37, 37.84], [-5.0, -6.07, 37.58], [-6.24, -7.6, 37.2], [-3.37, -7.05, 36.96], [-1.17, -4.99, 35.97], [-5.54, -5.59, 35.73], [-6.78, -7.11, 35.35], [-3.19, -3.11, 35.09], [-2.94, -7.92, 34.82], [-5.34, -8.2, 34.5], [-1.76, -4.2, 34.22], [-2.96, -5.74, 33.81], [-2.76, -0.63, 33.62], [-2.49, -8.83, 32.73], [-2.27, -3.71, 32.36], [-3.52, -5.22, 31.96], [-4.59, -6.91, 31.69], [-2.36, -1.39, 31.47], [-2.17, -6.38, 31.06], [-3.17, -8.15, 31.03], [-2.37, 0.76, 30.5], [-4.14, -4.37, 30.31]], "largest_force_eV_per_A": 0.019}, "notes_on_the_results": {"warnings": ["TlErS₂'s bare levels, and so the dipole, are those of its partly filled plane, and may be far from a real surface's. So may the line-up, where the crystals hardly bond.", "In r²SCAN's narrower gaps the two crystals' bands overlap, so charge that passes between them may make the offsets too small."]}, "run_times": ["structure search with the learned potential PET-MAD and D3 (258 atoms): 443 s on 16 vCPUs (Intel Xeon).", "r²SCAN+rVV10 potentials and edges of a bulk crystal in our DFT code, 2 runs (4 to 9 atoms): 4 to 5 s each on 16 vCPUs (AMD EPYC).", "HSE06 band edges of a bulk crystal in our DFT code (4 atoms): 23 s on 16 vCPUs (AMD EPYC).", "HSE06 band edges of a bulk crystal in our DFT code (9 atoms): 10 s on 16 vCPUs (AMD EPYC).", "r²SCAN+rVV10 relaxation of a slab in our DFT code, 3 runs (96 to 258 atoms): 60 to 845 s each on 16 vCPUs (AMD EPYC, Intel Xeon).", "r²SCAN+rVV10 single point of a slab in our DFT code, 3 runs (96 to 258 atoms): 78 to 300 s each on 16 vCPUs (Intel Xeon)."]}